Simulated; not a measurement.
{"formula": "HfTa(AsO4)3", "space_group": "R3c", "property": "effective masses", "method": {"name": "r²SCAN without spin–orbit coupling or phonons, as the bare bands' conductivity masses, averaged over each edge's carriers at 300 K", "program": "The DFT code and BoltzTraP2 26.3.1", "known_error": "We have no test on bands as narrow as its holes', whose masses depend strongly on the functional, and whose real carriers often hop as small polarons, while in our tests the electrons' masses of 12 semiconductors were 8% off HSE06's."}, "notes": ["A carrier's mass is the harmonic mean over directions.", "The distance to the next band is the least at one k-point, among the states within 0.1 eV of the edge.", "Spin–orbit coupling on its heavy atoms can change the masses markedly.", "Coordinates of k are in the reciprocal axes of the conventional cell.", "The remaining notes are on the crystal's structure and ground state.", "In a wide-gap oxide of Ti, V, Nb, Ta, Mo or W, the gap in r²SCAN is typically 0 to 15% below the measured edge of absorption, by our tests."], "structure": {"cell": {"a": 9.027, "c": 23.809}, "sites": [["Hf", "6a", 0, 0, 0.0026], ["Ta", "6a", 0, 0, 0.2151], ["As", "18b", 0.0588, 0.3837, 0.2764], ["O", "18b", 0.0431, 0.2002, 0.5542], ["O", "18b", 0.0507, 0.196, 0.2624], ["O", "18b", 0.152, 0.469, 0.6232], ["O", "18b", 0.1899, 0.4666, 0.3326]], "relaxed_in": "r²SCAN", "starting_structure": "a guess, made by putting other elements into another crystal's structure, and relaxing or resizing it with learned potentials"}, "values": {"electron_mass_mₑ": 1.9, "electron_masses_by_direction_mₑ": {"in the ab plane": 1.9, "along c": 2.0}, "electron_density_of_states_mass_mₑ": 3.5, "effective_density_of_conduction_states_at_300_K_per_cm3": 1.7e+20, "conduction_bottom_at": "zone-boundary point k = (0, 0.5, 1)", "distance_to_the_next_conduction_band_eV": 0.08, "hole_mass_mₑ": 7.0, "hole_masses_by_direction_mₑ": {"in the ab plane": 7.6, "along c": 6.1}, "hole_density_of_states_mass_mₑ": 12, "effective_density_of_valence_states_at_300_K_per_cm3": 1.1e+21, "valence_top_at": "Γ", "distance_to_the_next_valence_band_eV": 0.0}, "ground_state": {"method": "r²SCAN", "program": "dft", "energy_above_hull_meV_per_atom": 0, "magnetic_order": "none"}, "notes_on_the_results": {"notes": ["Two bands meet at the valence top, to within 5 meV."]}, "run_times": {"this_property": ["r²SCAN single point with band energies, 6 runs (34 atoms, 16 k-points): from 15 s (bands at 17 k-points) to 3.3 min (bands at 320 k-points) on 16 vCPUs (AMD EPYC), summing to 9.9 min.", "r²SCAN single point with band energies (34 atoms, 16 k-points, bands at 1 k-point): 21 s on 4 vCPUs (AMD EPYC).", "BoltzTraP2, band interpolation and Boltzmann transport (34 atoms, 15 bands, 375 irreducible k-points): 8 s on 4 vCPUs (Intel Xeon).", "Together these used 2.7 vCPU-hours."]}}